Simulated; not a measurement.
{"series": "Adsorption of water and the alcohols, ROH, on fluorinated α-Al₂O₃(0001), with 5.1 terminal F and 5.1 bridging F per nm²", "what_changes": "the group R", "about": "These values are gathered from the members' own records, and the series may have further members that aren't given here. A pair of members is compared in the methods that have both. The methods disagree on it if two put it in opposite orders, each by more than any stated margin, and it's otherwise too close to tell if one is within that margin. Signs are counted likewise. A percentage is null where the mean size is within the margin. Agreement between methods doesn't show that they're right.", "quantities": [{"quantity": "adsorption energy, in eV", "methods_and_checks": ["Plane-wave PAW DFT, with one adsorbate in a periodic slab's cell. A learned potential proposed the poses, r²SCAN+rVV10 relaxed the best, and the other functionals took its lowest structure, which they relaxed again on metals and left as it was elsewhere, so another form may be lower in them. Each value is for the lowest structure found in which the adsorbate stays whole, counted from the clean slab and the free adsorbate, and is negative for binding. A member that reacted in every start, or in effect in its lowest structure, is missing. Reactions weren't searched for and no barrier was calculated, so a member with no remark on a lower product may be only metastable too. Members can also differ in their cell, as each one's coverage shows, and unlike surfaces in their slab's thickness and in how fully they're ended."], "members": [{"member": "H2O", "note": "0.7 per nm²; O bonded to the surface's Al at 1.89 Å, hydrogen-bonded, with 1 Al–F bond of the slab opened; its class is unchecked against measurements", "r²SCAN+rVV10": -1.46, "rev-vdW-DF2": -1.27, "RPBE-D3": -1.08, "HSE06-D3": -1.34, "ωB97M-V": -1.4}, {"member": "MeOH", "note": "0.7 per nm²; O bonded to the surface's Al at 1.87 Å, hydrogen-bonded, with 1 Al–F bond of the slab opened; its class is unchecked against measurements", "r²SCAN+rVV10": -1.62, "rev-vdW-DF2": -1.42, "RPBE-D3": -1.24, "HSE06-D3": -1.5, "ωB97M-V": -1.59}, {"member": "EtOH", "note": "0.7 per nm²; O bonded to the surface's Al at 1.86 Å, hydrogen-bonded, with 1 Al–F bond of the slab opened; its class is unchecked against measurements", "r²SCAN+rVV10": -1.72, "rev-vdW-DF2": -1.51, "RPBE-D3": -1.34, "HSE06-D3": -1.6, "ωB97M-V": -1.68}], "agreement": {"margin": 0.05, "all methods": {"on_each_member's_sign": {"agree": 3, "disagree": 0}, "on_each_pair's_order": {"agree": 3, "disagree": 0}}, "rev-vdW-DF2 against r²SCAN+rVV10": {"on_each_member's_sign": {"agree": 3, "disagree": 0}, "on_each_pair's_order": {"agree": 3, "disagree": 0}, "mean_difference": 0.2, "mean_absolute_difference_as_percent_of_the_mean_size": 12.5, "mean_absolute_difference_in_changes_between_members_as_percent_of_their_mean_size": 7.7}, "RPBE-D3 against r²SCAN+rVV10": {"on_each_member's_sign": {"agree": 3, "disagree": 0}, "on_each_pair's_order": {"agree": 3, "disagree": 0}, "mean_difference": 0.38, "mean_absolute_difference_as_percent_of_the_mean_size": 23.7, "mean_absolute_difference_in_changes_between_members_as_percent_of_their_mean_size": 0.0}, "HSE06-D3 against r²SCAN+rVV10": {"on_each_member's_sign": {"agree": 3, "disagree": 0}, "on_each_pair's_order": {"agree": 3, "disagree": 0}, "mean_difference": 0.12, "mean_absolute_difference_as_percent_of_the_mean_size": 7.5, "mean_absolute_difference_in_changes_between_members_as_percent_of_their_mean_size": 0.0}, "ωB97M-V against r²SCAN+rVV10": {"on_each_member's_sign": {"agree": 3, "disagree": 0}, "on_each_pair's_order": {"agree": 3, "disagree": 0}, "mean_difference": 0.0433, "mean_absolute_difference_as_percent_of_the_mean_size": 2.7, "mean_absolute_difference_in_changes_between_members_as_percent_of_their_mean_size": 11.5}}}]}